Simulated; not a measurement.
{"series": "The ideal strength of wurtzite GaN in shear on (1 0 -1 0) along [-1 2 -1 0], with a guest on 1 of 2 Ga sites", "what_changes": "the guest", "about": "These values are gathered from the members' own records, and the series may have further members that aren't given here. A pair of members is compared in the methods that have both. The methods disagree on it if two put it in opposite orders, each by more than any stated margin, and it's otherwise too close to tell if one is within that margin. Signs are counted likewise. A percentage is null where the mean size is within the margin. Agreement between methods doesn't show that they're right.", "quantities": [{"quantity": "the peak stress, in GPa", "methods_and_checks": ["The ideal strength is the first peak of the true stress against the engineering strain, along a path that keeps the cell's periodicity and the symmetry that the load leaves. It is an upper bound for a crystal with no defects, and real ones usually fail far below it. But where a guest's first peak comes at under 65% of the strain of the pure host's, its path is followed on, and a clearly higher peak is given in its place, unless the cell keeps a strain of over 5% along the load, or a change in energy of over 0.2 eV, once it's unloaded from there. Each functional followed its own path in VASP 6.6.1 (a patched build), but any value of HSE06's is an estimate from a single point. Earlier instabilities were tested only in the pure host. Values of this sort haven't been checked against measurements."], "members": [{"member": "Al", "r2SCAN": 20.6, "PBEsol": 18.3, "RPBE": 18.7, "HSE06": 20.4}, {"member": "Sc", "r2SCAN": 8.26, "PBEsol": 7.6, "RPBE": 8.16, "HSE06": 8.64}, {"member": "In", "r2SCAN": 12.3, "PBEsol": 11.8, "RPBE": 11.5, "HSE06": 13.0}], "agreement": {"margin": 0.2, "all methods": {"on_each_member's_sign": {"agree": 3, "disagree": 0}, "on_each_pair's_order": {"agree": 3, "disagree": 0}}, "PBEsol against r2SCAN": {"on_each_member's_sign": {"agree": 3, "disagree": 0}, "on_each_pair's_order": {"agree": 3, "disagree": 0}, "mean_difference": -1.15, "mean_absolute_difference_as_percent_of_the_mean_size": 8.4, "mean_absolute_difference_in_changes_between_members_as_percent_of_their_mean_size": 14.6}, "RPBE against r2SCAN": {"on_each_member's_sign": {"agree": 3, "disagree": 0}, "on_each_pair's_order": {"agree": 3, "disagree": 0}, "mean_difference": -0.933, "mean_absolute_difference_as_percent_of_the_mean_size": 6.8, "mean_absolute_difference_in_changes_between_members_as_percent_of_their_mean_size": 14.6}, "HSE06 against r2SCAN": {"on_each_member's_sign": {"agree": 3, "disagree": 0}, "on_each_pair's_order": {"agree": 3, "disagree": 0}, "mean_difference": 0.293, "mean_absolute_difference_as_percent_of_the_mean_size": 3.1, "mean_absolute_difference_in_changes_between_members_as_percent_of_their_mean_size": 7.3}}}, {"quantity": "the peak stress's change from the pure host's, in per cent", "methods_and_checks": ["The ideal strength is the first peak of the true stress against the engineering strain, along a path that keeps the cell's periodicity and the symmetry that the load leaves. It is an upper bound for a crystal with no defects, and real ones usually fail far below it. But where a guest's first peak comes at under 65% of the strain of the pure host's, its path is followed on, and a clearly higher peak is given in its place, unless the cell keeps a strain of over 5% along the load, or a change in energy of over 0.2 eV, once it's unloaded from there. Each functional followed its own path in VASP 6.6.1 (a patched build), but any value of HSE06's is an estimate from a single point. Earlier instabilities were tested only in the pure host. Values of this sort haven't been checked against measurements."], "members": [{"member": "Al", "r2SCAN": -0.4, "PBEsol": -4.6, "RPBE": 0.6}, {"member": "Sc", "r2SCAN": -60.1, "PBEsol": -60.4, "RPBE": -56.1}, {"member": "In", "r2SCAN": -40.3, "PBEsol": -38.6, "RPBE": -38.2}], "agreement": {"margin": 2.0, "all methods": {"on_each_member's_sign": {"agree": 2, "disagree": 0, "too_close_to_tell": 1}, "on_each_pair's_order": {"agree": 3, "disagree": 0}}, "PBEsol against r2SCAN": {"on_each_member's_sign": {"agree": 2, "disagree": 0, "too_close_to_tell": 1}, "on_each_pair's_order": {"agree": 3, "disagree": 0}, "mean_difference": -0.933, "mean_absolute_difference_as_percent_of_the_mean_size": 6.2, "mean_absolute_difference_in_changes_between_members_as_percent_of_their_mean_size": 9.9}, "RPBE against r2SCAN": {"on_each_member's_sign": {"agree": 2, "disagree": 0, "too_close_to_tell": 1}, "on_each_pair's_order": {"agree": 3, "disagree": 0}, "mean_difference": 2.37, "mean_absolute_difference_as_percent_of_the_mean_size": 7.0, "mean_absolute_difference_in_changes_between_members_as_percent_of_their_mean_size": 5.0}}}]}